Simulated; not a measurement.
{"formula": "Fr2SiCl6", "space_group": "Fm-3m", "property": "effective masses", "method": {"name": "r²SCAN+rVV10 without spin–orbit coupling or phonons, as the bare bands' conductivity masses, averaged over each edge's carriers at 300 K", "program": "The DFT code and BoltzTraP2 26.3.1"}, "notes": ["The distance to the next band is the least at one k-point, among the states within 0.1 eV of the edge.", "Spin–orbit coupling on its heavy atoms can change the masses markedly.", "Spin–orbit coupling splits a degenerate valence top, and in our tests on nine cubic crystals made the holes' density-of-states mass 1.8 times lighter.", "The remaining notes are on the crystal's structure and ground state.", "Nearly all the compounds of Fr from which the hull is built are copies of like elements' compounds, so a missing competing phase is likelier than usual.", "The gap of a halide in r²SCAN+rVV10 is typically 25 to 35% too narrow, by our tests."], "caution": "Some of these results are doubtful; see the notes after them.", "structure": {"cell": {"a": 10.273}, "sites": [["Fr", "8c", 0.25, 0.25, 0.25], ["Si", "4a", 0, 0, 0], ["Cl", "24e", 0.2173, 0, 0]], "relaxed_in": "r²SCAN+rVV10", "starting_structure": "a guess, made by putting other elements into another crystal's structure, with its cell estimated from like compounds, by learned potentials and a fit to DFT's volumes"}, "values": {"electron_mass_mₑ": 0.67, "electron_density_of_states_mass_mₑ": 0.65, "effective_density_of_conduction_states_at_300_K_per_cm3": 1.3e+19, "conduction_bottom_at": "Γ", "distance_to_the_next_conduction_band_eV": 2.8, "hole_mass_mₑ": 3.8, "hole_density_of_states_mass_mₑ": 12, "effective_density_of_valence_states_at_300_K_per_cm3": 1.1e+21, "valence_top_at": "Γ", "distance_to_the_next_valence_band_eV": 0.0}, "ground_state": {"method": "r²SCAN+rVV10", "program": "dft", "energy_above_hull_meV_per_atom": 0, "magnetic_order": "none"}, "notes_on_the_results": {"notes": ["Three bands meet at the valence top, to within 5 meV."], "on_the_method": {"known_error": "We have no test on bands as narrow as its holes', whose masses depend strongly on the functional, and whose real carriers often hop as small polarons, while in our tests the electrons' masses of 12 semiconductors were 8% off HSE06's."}}, "run_times": {"this_property": ["r²SCAN+rVV10 single point with band energies, 2 runs (9 atoms, 4×4×4 k-mesh): 13 s (bands at 16 k-points) and 15 s (bands at 1 k-point) on 4 vCPUs.", "r²SCAN+rVV10 single point with band energies, 4 runs (9 atoms, 4×4×4 k-mesh): from 10 s (bands at 68 k-points) to 20 s (bands at 320 k-points) on 16 vCPUs (AMD EPYC), summing to 60 s.", "BoltzTraP2, band interpolation and Boltzmann transport (9 atoms, 7 bands, 140 irreducible k-points): 6 s on 4 vCPUs (AMD EPYC).", "Together these used 18 vCPU-minutes."]}}